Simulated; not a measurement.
{"property": "how strain changes a point defect's energies", "host": "bixbyite Y2O3", "formula": "Y2O3", "defect": "Zr on a site of Y", "symbol": "Zr_Y", "method": "Plane-wave PAW DFT, in a supercell of 160 sites with one k-point away from Γ, Gaussian smearing of 0.01 eV and no symmetry, at 0 K and without vibrations, dispersion or spin–orbit coupling. Each charge starts from its own lowest site, structure and spin, which a search of many sites, rebonded shapes and random moves had found in r²SCAN and HSE06, without strain and with an older build. HSE06 relaxed the atoms to 0.005 eV/Å without strain, and to 0.01 at each strain of the series. DD-r²SCAN and r²SCAN each moved the atoms again, without strain. Each method has its own lattice and elastic constants, and its cutoff's middle is 510 eV in HSE06, 570 eV in DD-r²SCAN and 570 eV in r²SCAN. DD-r²SCAN is a dielectric-dependent global hybrid on r²SCAN, whose 26.7% of exact exchange is the inverse of r²SCAN's optical permittivity. Each relaxed cell was searched for lower electronic states, with an open shell's net spin held. A strained one starts from the unstrained structure and magnetic order, so another form may come lower under strain. Dipoles come from the stress less the perfect supercell's, averaged over the defect's own symmetry. Charged formation energies have Kumagai and Oba's correction, with r²SCAN's static permittivity and its slope in the strain. Their dipoles take the band edge's own slope, in place of the program's estimated offset.", "known_error": "Against measurements, and as a share of their mean size, HSE06 missed the volumes of 12 dopants in Si, Ge, GaAs and diamond by 20% on average, the pressure shifts of 16 levels in Si, Ge, GaAs and InP by 19%, and the traceless dipoles of 6 defects in Si and diamond by 26%, with every clear sign right. Most of those levels' shifts are largely the band's own. No other host was checked, and so no oxide or nitride.", "definitions": "Strain and stress are positive in tension. The conventional cell's a lies along x and its b in the plane of x and y, and tensors are listed as xx, yy, zz, yz, xz and xy. The elastic dipole is minus the formation energy's slope in the strain, with the atoms' chemical potentials fixed. The relaxation volume is that energy's slope in the pressure, where 1 Å³ is 6.24 meV/GPa. It's the crystal's change of volume at a fixed number of sites. An atom's listed neighbours are only its nearest, and may leave out bonds that are over about a tenth longer. A charged defect's values depend on where its electrons go, and have the Fermi level tied to the valence band's top unless they name the conduction band. Where a strain splits either edge, dipoles and slopes take its mean, while the series takes the highest valence state and the lowest conduction one. Under biaxial strain the crystal is a film on the named plane with a free face, and under uniaxial stress a bar along the named direction with free sides, both by linear elasticity. Planes or directions that are alike in HSE06 are listed apart where another method tells them apart. They may be alike only by chance. Otherwise that method's state has less symmetry, or a slight distortion was averaged away in HSE06, and then which of them is singled out is arbitrary. Slopes are for the printed orientation under each equivalent plane or direction. The series takes at each sign the one that lowers the energy most, as if the defect could turn. Each charge is oriented and turned by itself, so the difference of two charges' printed slopes needn't be a level's. The values hold only for the printed form and its copies under the host's symmetry. Any form on an unlike site or along an unlike bond wasn't strained, though it can lie close in energy and have slopes of the other sign.", "notes": ["All the methods share a supercell and k-point that needn't have the host's symmetry. Where an unpaired electron has nearly equal orbitals to choose from, that can pick one or turn the dipole."], "host_crystal": {"space_group": "Ia-3", "a_b_c_Å": {"HSE06": [10.587, 10.587, 10.587], "DD-r²SCAN": [10.566, 10.566, 10.566], "r²SCAN": [10.609, 10.609, 10.609]}, "volume_per_atom_Å3": {"HSE06": 14.83, "DD-r²SCAN": 14.75, "r²SCAN": 14.93}, "bulk_modulus_GPa": {"HSE06": 149, "DD-r²SCAN": 156, "r²SCAN": 149}, "elastic_constants_in_HSE06_GPa": {"C11": 226, "C12": 110, "C44": 76}, "band_gap_eV": {"HSE06": 5.69, "DD-r²SCAN": 6.87, "r²SCAN": 4.67}, "gap_under_pressure_meV_per_GPa": {"HSE06": 28.9, "DD-r²SCAN": 29.2, "r²SCAN": 27.2}, "dipole_to_add_per_unit_charge_for_the_conduction_band_in_HSE06_eV": [4.3, 4.3, 4.3, 0.0, 0.0, 0.0]}, "states": [{"charge": 1, "net_spin_μB": 0, "structure_in_HSE06": {"point_group_within_0.1_Å": "2", "in_words": "One Zr has 6 O at 2.10 to 2.20 Å, and lies on a site of Y, which in the perfect crystal has 6 neighbours at a mean 2.28 Å.", "nearest_atoms_Å": ["Zr 0.00 0.00 0.00", "O -0.69 1.50 1.30", "O -0.69 -1.49 -1.30", "O 1.54 -1.07 0.96", "O 1.55 1.07 -0.96", "O -1.19 1.21 -1.40", "O -1.19 -1.21 1.40"]}, "Bader_charges_and_volumes_in_HSE06": "Zr +2.68 e and 10.7 Å³; the perfect host's O -1.49 e and 16.2 Å³; the perfect host's Y +2.23 e and 12.8 Å³", "elastic_dipole_eV": {"HSE06": [-6.9, -6.8, -6.7, 1.1, 0.0, 0.0], "DD-r²SCAN": [-7.3, -7.1, -7.0, 1.1, 0.0, 0.0], "r²SCAN": [-6.8, -6.6, -6.5, 1.0, 0.0, 0.0]}, "relaxation_volume_Å3": {"HSE06": -7.3, "DD-r²SCAN": -7.3, "r²SCAN": -7.1}, "relaxation_volume_with_the_Fermi_level_at_the_conduction_band_Å3": {"HSE06": -2.7, "DD-r²SCAN": -2.7, "r²SCAN": -2.8}, "slopes_of_the_formation_energy": {"meV_per_%_of_biaxial_strain": {"(0 0 1)": {"HSE06": 72, "DD-r²SCAN": 74, "r²SCAN": 68}, "(0 1 0)": {"HSE06": 70, "DD-r²SCAN": 73, "r²SCAN": 67}, "(1 0 0)": {"HSE06": 66, "DD-r²SCAN": 68, "r²SCAN": 63}}, "meV_per_%_of_strain_under_uniaxial_stress": {"[1 1 0], [1 -1 0], [1 0 -1], [1 0 1]": {"HSE06": 28, "DD-r²SCAN": 30, "r²SCAN": 27}, "[0 1 -1]": {"HSE06": 40, "DD-r²SCAN": 41, "r²SCAN": 38}, "[0 1 1]": {"HSE06": 13, "DD-r²SCAN": 14, "r²SCAN": 13}}}}, {"charge": 0, "net_spin_μB": 1, "structure_in_HSE06": {"point_group_within_0.04_Å": "3", "in_words": "One Zr has 6 O at 2.16 to 2.24 Å, and lies 0.17 Å from a site of Y, which in the perfect crystal has 6 neighbours at a mean 2.28 Å. The largest moments, in μB, are 0.49 on Zr.", "nearest_atoms_Å": ["Zr 0.00 0.00 0.00", "O -1.25 1.34 -1.15", "O 1.15 1.25 1.35", "O -1.34 -1.15 1.25", "O -0.90 -1.41 -1.50", "O 1.41 -1.50 0.90", "O 1.50 0.90 -1.41"]}, "Bader_charges_and_volumes_in_HSE06": "Zr +2.27 e and 14.3 Å³", "elastic_dipole_eV": {"HSE06": [-4.5, -4.5, -4.5, -0.9, 0.9, 0.9], "DD-r²SCAN": [-4.6, -4.6, -4.6, -1.2, 1.2, 1.2], "r²SCAN": [-4.4, -4.4, -4.4, -0.9, 0.9, 0.9]}, "relaxation_volume_Å3": {"HSE06": -4.9, "DD-r²SCAN": -4.7, "r²SCAN": -4.8}, "slopes_of_the_formation_energy": {"meV_per_%_of_biaxial_strain": {"(0 0 1), (0 1 0), (1 0 0)": {"HSE06": 46, "DD-r²SCAN": 46, "r²SCAN": 44}}, "meV_per_%_of_strain_under_uniaxial_stress": {"[1 1 0], [1 0 1], [0 1 -1]": {"HSE06": 8, "DD-r²SCAN": 5, "r²SCAN": 6}, "[1 -1 0], [1 0 -1], [0 1 1]": {"HSE06": 30, "DD-r²SCAN": 32, "r²SCAN": 29}}}}, {"charge": -1, "net_spin_μB": 0, "structure_in_HSE06": {"point_group_within_0.1_Å": "1", "in_words": "One Zr has 5 O at 2.10 to 2.35 Å, and lies 0.39 Å from a site of Y, which in the perfect crystal has 6 neighbours at a mean 2.28 Å.", "nearest_atoms_Å": ["Zr 0.00 0.00 0.00", "O -0.84 1.35 1.37", "O 1.46 -0.61 1.38", "O -1.44 -1.09 -1.10", "O 1.36 -1.15 -1.33", "O -1.00 1.64 -1.36"]}, "Bader_charges_and_volumes_in_HSE06": "Zr +1.81 e and 17.2 Å³", "elastic_dipole_eV": {"HSE06": [-0.2, 0.3, 0.3, -0.9, 1.2, 3.0], "DD-r²SCAN": [-0.5, -0.1, -0.1, -0.7, 1.4, 2.9], "r²SCAN": [-0.5, -0.1, -0.2, -0.8, 1.4, 2.8]}, "relaxation_volume_Å3": {"HSE06": 0.1, "DD-r²SCAN": -0.2, "r²SCAN": -0.3}, "relaxation_volume_with_the_Fermi_level_at_the_conduction_band_Å3": {"HSE06": -4.5, "DD-r²SCAN": -4.9, "r²SCAN": -4.7}, "slopes_of_the_formation_energy": {"meV_per_%_of_biaxial_strain": {"(0 0 1), (0 1 0)": {"HSE06": 2, "DD-r²SCAN": 5, "r²SCAN": 5}, "(1 0 0)": {"HSE06": -8, "DD-r²SCAN": -3, "r²SCAN": -2}}, "meV_per_%_of_strain_under_uniaxial_stress": {"[1 1 0]": {"HSE06": -35, "DD-r²SCAN": -33, "r²SCAN": -31}, "[1 -1 0]": {"HSE06": 37, "DD-r²SCAN": 37, "r²SCAN": 35}, "[1 0 -1]": {"HSE06": 16, "DD-r²SCAN": 19, "r²SCAN": 20}, "[1 0 1]": {"HSE06": -14, "DD-r²SCAN": -15, "r²SCAN": -15}, "[0 1 -1]": {"HSE06": -14, "DD-r²SCAN": -10, "r²SCAN": -10}, "[0 1 1]": {"HSE06": 7, "DD-r²SCAN": 7, "r²SCAN": 8}}}}], "levels": [{"transition": "(+1/0)", "notes": ["These charges' lowest forms are different centres, on unlike sites. So this level and its shifts hold only if the defect can move from one to the other."], "above_the_valence_band_eV": {"HSE06": 5.14, "DD-r²SCAN": 5.86, "r²SCAN": 4.32}, "growth_of_its_distance_from_the_valence_band_meV_per_GPa": {"HSE06": 15, "DD-r²SCAN": 16, "r²SCAN": 15}, "growth_of_its_distance_from_the_conduction_band_meV_per_GPa": {"HSE06": 14, "DD-r²SCAN": 13, "r²SCAN": 12}}, {"transition": "(0/-1)", "notes": ["These charges' lowest forms are different centres, on unlike sites. So this level and its shifts hold only if the defect can move from one to the other."], "above_the_valence_band_eV": {"HSE06": 5.35, "DD-r²SCAN": 6.23, "r²SCAN": 4.61}, "growth_of_its_distance_from_the_valence_band_meV_per_GPa": {"HSE06": 31, "DD-r²SCAN": 28, "r²SCAN": 28}, "growth_of_its_distance_from_the_conduction_band_meV_per_GPa": {"HSE06": -2, "DD-r²SCAN": 1, "r²SCAN": -1}}], "agreement_of_the_methods": "Each of the defect's volumes and slopes has 3 methods. Of the 22 that aren't close to zero, they agree on every sign, and their range is a median 9% of the largest size. They agree on the order of the charges' volumes.", "series_in_HSE06": {"hydrostatic_pressure": {"volume_change_%": [-1.5, 0.0, 1.5], "pressure_GPa": [2.31, 0.0, -2.16], "band_gap_eV": [5.75, 5.685, 5.621], "charge_+1": {"change_in_formation_energy_meV": [-103, 0, 100], "the_same_at_the_conduction_band_meV": [-38, 0, 35], "mean_distance_from_Zr_to_its_6_nearest_O_Å": [2.128, 2.136, 2.144]}, "charge_0": {"change_in_formation_energy_meV": [-69, 0, 67], "mean_distance_from_Zr_to_its_6_nearest_O_Å": [2.193, 2.203, 2.214]}, "charge_-1": {"change_in_formation_energy_meV": [-3, 0, -7], "mean_distance_from_Zr_to_its_4_nearest_O_Å": [2.128, 2.132, 2.136]}, "(+1/0)_between_different_centres_above_the_valence_band_eV": [5.17, 5.137, 5.104], "(0/-1)_between_different_centres_above_the_valence_band_eV": [5.418, 5.352, 5.278]}, "biaxial_strain_on_(0 0 1)_unless_another_is_named": {"strain_%": [-2.0, -1.0, 0.0, 1.0, 2.0], "stress_GPa": [-4.82, -2.34, 0.0, 2.22, 4.31], "volume_change_per_unit_strain": 1.02, "band_gap_eV": [5.732, 5.714, 5.685, 5.617, 5.537], "rise_of_the_valence_top_beyond_its_mean_slope_meV": [33, 13, 0, 23, 56], "charge_+1": {"plane": ["(0 0 1)", "(0 0 1)", null, "(1 0 0)", "(1 0 0)"], "change_in_formation_energy_meV": [-110, -58, 0, 89, 188], "the_same_at_the_conduction_band_meV": [-63, -30, 0, 20, 40], "mean_distance_from_Zr_to_its_6_nearest_O_Å": [2.126, 2.131, 2.136, 2.142, 2.147]}, "charge_0": {"change_in_formation_energy_meV": [-86, -45, 0, 48, 98], "mean_distance_from_Zr_to_its_6_nearest_O_Å": [2.19, 2.197, 2.203, 2.211, 2.221]}, "charge_-1": {"plane": ["(0 0 1)", "(0 0 1)", null, "(1 0 0)", "(1 0 0)"], "change_in_formation_energy_meV": [-30, -14, 0, -34, -85], "mean_distance_from_Zr_to_its_4_nearest_O_Å": [2.126, 2.129, 2.132, 2.132, 2.132]}, "(+1/0)_between_different_centres_above_the_valence_band_eV": [5.16, 5.15, 5.137, 5.096, 5.047], "(0/-1)_between_different_centres_above_the_valence_band_eV": [5.408, 5.383, 5.352, 5.27, 5.169]}, "uniaxial_stress_along_[1 1 0]_unless_another_is_named": {"strain_%": [-1.0, 0.0, 1.0], "stress_GPa": [-1.86, 0.0, 1.8], "volume_change_per_unit_strain": 0.41, "band_gap_eV": [5.696, 5.685, 5.658], "rise_of_the_valence_top_beyond_its_mean_slope_meV": [5, 0, 8], "charge_+1": {"direction": ["[0 1 -1]", null, "[0 1 1]"], "change_in_formation_energy_meV": [-35, 0, 21], "the_same_at_the_conduction_band_meV": [-24, 0, -7], "mean_distance_from_Zr_to_its_6_nearest_O_Å": [2.133, 2.136, 2.137]}, "charge_0": {"direction": ["[1 -1 0]", null, "[1 1 0]"], "change_in_formation_energy_meV": [-31, 0, 8], "mean_distance_from_Zr_to_its_6_nearest_O_Å": [2.201, 2.203, 2.207]}, "charge_-1": {"direction": ["[1 -1 0]", null, "[1 1 0]"], "change_in_formation_energy_meV": [-43, 0, -45], "mean_distance_from_Zr_to_its_4_nearest_O_Å": [2.128, 2.132, 2.13]}, "(+1/0)_between_different_centres_above_the_valence_band_eV": [5.14, 5.137, 5.124], "(0/-1)_between_different_centres_above_the_valence_band_eV": [5.34, 5.352, 5.299]}}, "run_times": ["HSE06 relaxation and search for lower states of the perfect supercell, in the DFT code (160 atoms): 39 s on one H200.", "HSE06 relaxation and search for lower states, in the DFT code, 3 runs (160 atoms): 38 to 50 s each on one H100.", "HSE06 relaxations and searches for lower states under strain of the perfect supercell, in the DFT code, 6 runs (160 atoms): 62 to 134 s each on one H200.", "HSE06 relaxations and searches for lower states under strain of the perfect supercell, in the DFT code (160 atoms): 76 s on one H100.", "HSE06 relaxations and searches for lower states under strain, in the DFT code, 3 runs (160 atoms): 271 to 353 s each on one H100.", "DD-r²SCAN relaxation and search for lower states of the perfect supercell, in the DFT code (160 atoms): 51 s on one H200.", "DD-r²SCAN relaxation and search for lower states, in the DFT code, 3 runs (160 atoms): 83 to 106 s each on one H100.", "r²SCAN relaxation and search for lower states of the perfect supercell, in the DFT code (160 atoms): 117 s on 16 vCPUs (AMD EPYC).", "r²SCAN relaxation and search for lower states, in the DFT code, 3 runs (160 atoms): 435 to 958 s each on 16 vCPUs (AMD EPYC, Intel Xeon)."]}